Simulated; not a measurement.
{"formula": "Mg3TiPt4", "space_group": "Pmma", "property": "Bader charges", "method": {"name": "r²SCAN, with Bader's analysis of the density", "program": "our DFT code", "known_error": "In our tests on over 100 crystals, our DFT code's and VASP's mean charges of an element differed by 0.01 e in the median, and by about 0.3 e at most, in perchlorates, where our DFT code's match a calculation with all the electrons."}, "notes": ["A Bader charge is not an oxidation state: in a salt it's usually smaller, and in an alloy it also counts how the atoms share the space.", "Our own script averages the atoms' charges, and gives any maximum of the density on a bond between two like atoms of a non-metal or metalloid to those atoms.", "Electrons between the atoms, as in an electride, count as an atom's unless the density has a maximum there.", "The values leave out spin–orbit coupling."], "caution": "The crystal's structure or ground state is in some doubt; see the notes after the results.", "values": {"mean_charges_e": {"Mg": 1.62, "Ti": 1.6, "Pt": -1.62}, "mean_basin_volumes_Å3": {"Mg": 5.1, "Ti": 9.5, "Pt": 24.8}}, "structure": {"cell": {"a": 9.153, "b": 5.851, "c": 4.634}, "sites": [["Mg", "2a", 0, 0, 0], ["Mg", "2e", 0.25, 0, 0.4342], ["Mg", "2f", 0.25, 0.5, 0.4371], ["Ti", "2b", 0, 0.5, 0], ["Pt", "4h", 0, 0.2528, 0.5], ["Pt", "4k", 0.25, 0.2526, 0.9285]], "relaxed_in": "r²SCAN", "starting_structure": "a guess, made by putting other elements into another crystal's structure, and relaxing or resizing it with learned potentials"}, "ground_state": {"method": "r²SCAN", "program": "our DFT code", "energy_above_hull_meV_per_atom": 5, "magnetic_order": "none"}, "notes_on_the_results": {"notes": ["The remaining notes are on the crystal's structure and ground state.", "Learned potentials relaxed some other structures of this formula and put them higher, and DFT didn't calculate them, so one may still be lower."]}, "run_times": {"this_property": ["Our DFT code, r²SCAN single point with Bader charges (16 atoms, 378 k-points): 14 s on 16 vCPUs (AMD EPYC)."]}}